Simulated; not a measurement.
{"formula": "Mg6IrGa2", "space_group": "P-62m", "property": "orbital make-up of the electronic states", "method": {"name": "r²SCAN, with Löwdin's projections of the states", "program": "our DFT code", "known_error": "In our tests on 61 crystals, our DFT code and VASP agreed within 0.05 eV on a centre and 1 point on a share nine times in ten, but another choice of orbitals often changes a share by 10 to 60% of itself, and typically moves a centre by 0.1 eV, or by 0.3 for an early metal's d and 0.7 for a metal's p."}, "notes": ["Our DFT code projects the states on free atoms' orbitals, made orthogonal by Löwdin's method, and our own script averages over energy, so counts and shares are approximate.", "A shell's centre is the mean energy of the middle 80% of its filled states, over all its element's atoms, and its marks are the means around their 10% and 90% points. Its count includes its share of the bonds, so a formally empty shell has one too.", "Energies are from the Fermi level, and states are counted down to −12 eV, or −17 for Ga 4s and Ga 4p. A shell may have gaps between its marks, so its centre is a mean and needn't be a level. Weight in a distant band can pull a mark far out, and the centre too.", "Densities of states are of both spins, and are converged to about 5%, except beside narrow peaks and in dips. Those at the Fermi level are averaged over about 0.1 eV, so beside a steep edge they take in its tail.", "These states are calculated without spin–orbit coupling, which would split Ir 5d."], "caution": "Some of these results are doubtful; see the notes after them.", "structure": {"cell": {"a": 7.807, "c": 3.187}, "sites": [["Mg", "3f", 0.3676, 0, 0], ["Mg", "3g", 0.7291, 0, 0.5], ["Ir", "1a", 0, 0, 0], ["Ga", "2d", "1/3", "2/3", 0.5]], "relaxed_in": "r²SCAN", "starting_structure": "a guess, made by putting other elements into a known structure and scaling its cell"}, "values": {"filled_shells": {"Ir 5d": {"electrons_per_atom": 8.8, "centre_eV": -2.26, "lower_mark_eV": -3.5, "upper_mark_eV": -1.1}, "Ga 4s": {"electrons_per_atom": 1.7, "centre_eV": -6.04, "lower_mark_eV": -8.4, "upper_mark_eV": -1.9}, "Ga 4p": {"electrons_per_atom": 3.3, "centre_eV": -2.51, "lower_mark_eV": -5.7, "upper_mark_eV": -0.5}}, "states_at_the_fermi_level_per_eV_per_atom": 0.26, "mean_states_per_eV_per_atom_in_ranges_from_the_fermi_level": {"−1.5 to 0 eV": 0.46, "−0.3 to 0 eV": 0.31, "0 to 0.3 eV": 0.26, "0 to 1.5 eV": 0.29}, "shares_at_the_fermi_level_percent": {"Ga 4p": 43, "Ir 5d": 9, "Ga 4s": 4, "the rest": 44}, "states_at_the_fermi_level_per_eV_per_atom_of_its_element": {"Ir 5d": 0.21, "Ga 4s": 0.047, "Ga 4p": 0.51}}, "ground_state": {"method": "r²SCAN", "program": "our DFT code", "energy_above_hull_meV_per_atom": 36, "magnetic_order": "none"}, "notes_on_the_results": {"notes": ["Within 1.5 eV of the Fermi level the density of states, per eV and atom and averaged over about 0.1 eV, is highest (0.68) at −1.25 eV. Within 1.5 eV of the Fermi level it is lowest (0.24) at +1.10 eV.", "The rest of the states lies in shells that aren't named, such as most elements' outer s, or in no orbital, as between the atoms. At the Fermi level it is so large that the named shells are a poor description. Most metals' empty p shells aren't projected on, so their neighbours' counts and shares take in part of that weight."]}, "run_times": {"this_property": ["Our DFT code, r²SCAN single point with density of states (9 atoms, 396 k-points, 2,100-point k-mesh for the density of states): 18 s on 16 vCPUs (AMD EPYC)."]}}